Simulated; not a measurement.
{"series": "Mn clusters on monolayer WSe₂", "what_changes": "the number of atoms", "about": "These values are gathered from the members' own records, and the series may have further members that aren't given here. A pair of members is compared in the methods that have both. The methods disagree on it if two put it in opposite orders, each by more than any stated margin, and it's otherwise too close to tell if one is within that margin. Signs are counted likewise. A percentage is null where the mean size is within the margin. Agreement between methods doesn't show that they're right.", "quantities": [{"quantity": "heaped less flat, for the whole cluster (positive if flat is lower), in eV", "methods_and_checks": ["Slab DFT in our DFT code, on the lowest flat and heaped clusters that a search with learned potentials and DFT found. Each semilocal method relaxed those, and any hybrid's or VASP's values are single points. A positive binding is a gain. One that breaks or much stretches a bond of the slab counts as reacted, and is used only where no other was found, or where most clusters react. A cluster is heaped if an atom sits on top of others, or stands over 1.2 Å above one and clearly further from the slab, so an upright one counts. Any other is called flat, and can be tilted, puckered or even three-dimensional. Either may be a saddle. This method missed our own marks against measurements. In r²SCAN+rVV10, dimers' binding on metals had a median error of 47% (0.09 eV; always guessing the measured median gives 34%), too strong in 6 of 14, with the right sign in 10 of 11 changes over 0.1 eV. Lone atoms' binding, nearly all on metals, had a median error of 26% (0.53 eV; always guessing the measured median gives 15%), too strong in 21 of 26, with the right sign in 48 of 62 changes over 0.1 eV. Whether the flat cluster of six is the lower gave the observed wetting in 50 of 59 pairs, and wrongly said 'wets' in 9 and 'does not wet' in 0, while guessing that metals alone are wetted gets 50. No nitride, silica or passivated face was among these. The search can miss a form's lowest cluster, and the slab, its mesh or a sheet's cell can be too small. A search of twice the effort from another seed, on 25 random pairs whose surface mostly stays intact, ended over 0.1 eV lower for 8 of 129 structures and as much higher for 1 (by at most 1.2 eV, or 11% of that one's binding against free atoms). It found 6 forms that the first hadn't, and missed 3. With a denser mesh (and a metal one layer thicker) or a wider sheet, the binding per atom of 12 clusters of four against free atoms moved by at most 0.09 eV (2%). Heaped less flat moved by at most 0.11 eV (10% of its mean size), but for one case whose new search missed the lowest heap, by 2.0 eV."], "members": [{"member": "2 atoms", "note": "Its own record lists doubts.", "r²SCAN+rVV10": 0.52, "PBEsol": 0.66, "rev-vdW-DF2": 0.41, "HSE06+D3(BJ)": 0.53}, {"member": "3 atoms", "note": "Its own record lists doubts.", "r²SCAN+rVV10": 0.21, "PBEsol": -0.36, "rev-vdW-DF2": -0.34}, {"member": "4 atoms", "note": "Its own record lists doubts.", "r²SCAN+rVV10": -0.24, "PBEsol": -0.49, "rev-vdW-DF2": -0.44, "HSE06+D3(BJ)": -0.13}, {"member": "5 atoms", "note": "Its own record lists doubts.", "r²SCAN+rVV10": -0.51, "PBEsol": -1.06, "rev-vdW-DF2": -1.08}, {"member": "6 atoms", "note": "Its flat form's atoms differ in height by 1.0 Å, so that form isn't a level layer. Its own record lists doubts.", "r²SCAN+rVV10": -0.16, "PBEsol": -0.85, "rev-vdW-DF2": -0.68, "HSE06+D3(BJ)": 0.04}], "agreement": {"margin": 0.05, "all methods": {"on_each_member's_sign": {"agree": 3, "disagree": 1, "too_close_to_tell": 1}, "on_each_pair's_order": {"agree": 9, "disagree": 1}}, "PBEsol against r²SCAN+rVV10": {"on_each_member's_sign": {"agree": 4, "disagree": 1}, "on_each_pair's_order": {"agree": 9, "disagree": 1}, "mean_difference": -0.384, "mean_absolute_difference_as_percent_of_the_mean_size": 134.1, "mean_absolute_difference_in_changes_between_members_as_percent_of_their_mean_size": 78.9}, "rev-vdW-DF2 against r²SCAN+rVV10": {"on_each_member's_sign": {"agree": 4, "disagree": 1}, "on_each_pair's_order": {"agree": 9, "disagree": 1}, "mean_difference": -0.39, "mean_absolute_difference_as_percent_of_the_mean_size": 118.9, "mean_absolute_difference_in_changes_between_members_as_percent_of_their_mean_size": 50.6}, "HSE06+D3(BJ) against r²SCAN+rVV10": {"on_each_member's_sign": {"agree": 2, "disagree": 0, "too_close_to_tell": 1}, "on_each_pair's_order": {"agree": 3, "disagree": 0}, "mean_difference": 0.107, "mean_absolute_difference_as_percent_of_the_mean_size": 34.8, "mean_absolute_difference_in_changes_between_members_as_percent_of_their_mean_size": 25.0}}}, {"quantity": "binding of the last atom, against a lone adatom, in eV", "methods_and_checks": ["Slab DFT in our DFT code, on the lowest flat and heaped clusters that a search with learned potentials and DFT found. Each semilocal method relaxed those, and any hybrid's or VASP's values are single points. A positive binding is a gain. One that breaks or much stretches a bond of the slab counts as reacted, and is used only where no other was found, or where most clusters react. A cluster is heaped if an atom sits on top of others, or stands over 1.2 Å above one and clearly further from the slab, so an upright one counts. Any other is called flat, and can be tilted, puckered or even three-dimensional. Either may be a saddle. This method missed our own marks against measurements. In r²SCAN+rVV10, dimers' binding on metals had a median error of 47% (0.09 eV; always guessing the measured median gives 34%), too strong in 6 of 14, with the right sign in 10 of 11 changes over 0.1 eV. Lone atoms' binding, nearly all on metals, had a median error of 26% (0.53 eV; always guessing the measured median gives 15%), too strong in 21 of 26, with the right sign in 48 of 62 changes over 0.1 eV. Whether the flat cluster of six is the lower gave the observed wetting in 50 of 59 pairs, and wrongly said 'wets' in 9 and 'does not wet' in 0, while guessing that metals alone are wetted gets 50. No nitride, silica or passivated face was among these. The search can miss a form's lowest cluster, and the slab, its mesh or a sheet's cell can be too small. A search of twice the effort from another seed, on 25 random pairs whose surface mostly stays intact, ended over 0.1 eV lower for 8 of 129 structures and as much higher for 1 (by at most 1.2 eV, or 11% of that one's binding against free atoms). It found 6 forms that the first hadn't, and missed 3. With a denser mesh (and a metal one layer thicker) or a wider sheet, the binding per atom of 12 clusters of four against free atoms moved by at most 0.09 eV (2%). Heaped less flat moved by at most 0.11 eV (10% of its mean size), but for one case whose new search missed the lowest heap, by 2.0 eV."], "members": [{"member": "2 atoms", "note": "Its own record lists doubts.", "r²SCAN+rVV10": 0.87, "HSE06+D3(BJ)": 0.62}, {"member": "3 atoms", "note": "Its own record lists doubts.", "r²SCAN+rVV10": 1.42}, {"member": "4 atoms", "note": "Its own record lists doubts.", "r²SCAN+rVV10": 1.29}, {"member": "5 atoms", "note": "Its own record lists doubts.", "r²SCAN+rVV10": 1.5}, {"member": "6 atoms", "note": "Its flat form's atoms differ in height by 1.0 Å, so that form isn't a level layer. Its own record lists doubts.", "r²SCAN+rVV10": 1.22}]}]}